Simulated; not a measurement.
{"property": "segregation of a dopant, solute or vacancy to a planar fault", "host": "Pt", "host_structure": "fcc", "fault": "coherent twin boundary on (1 1 1)", "guest": "interstitial N", "series": ["Interstitials at the coherent twin boundary on (1 1 1) in fcc Pt"], "definition": "A segregation energy is that of the cell with the guest at a site, less that with it at the reference, 6.3 Å from the fault's middle. A negative one means that the fault binds the guest.", "method": "r²SCAN, with plane waves and PAW, in a fixed periodic cell of 192 sites, in which the faults lie 18 Å apart and the guest 9.7 Å from its images. The learned potential PET-MAD, which knows no charge, relaxed 10 starts, in the empty spheres near the fault and far from it. r²SCAN relaxed every atom from 5 starts, among them the potential's lowest forms, keeping each start's symmetry. The plane waves faded out smoothly about a cutoff of 570 eV, with Gaussian smearing of 0.2 eV, and energies are taken to zero width. It was relaxed on 4×4×1 k-points, and its energy is on 7×7×2. The DFT code's search for lower electronic states ran on each final structure, on the coarser mesh, and included magnetic ones. PBEsol and RPBE repeated the main sites as single points on r²SCAN's structures, at 480 and 480 eV. The structures were scaled by 0.994 for PBEsol and 1.013 for RPBE, which brings the pure host to that functional's own volume. There is no spin–orbit coupling, and no vibration or temperature. Neighbours are listed out to 3.40 Å, or to 1.22 times the nearest one's distance if that is more.", "known_errors": "These segregation energies haven't been checked against measurements. Wider or longer cells, or denser k-meshes, moved the energies of ten substitutional solutes in nonmagnetic elemental metals by 0.005 eV (5%) on average, and at most by 0.02. Larger cells weren't tried in compounds. A search with three times the starts and no symmetry changed one of 13 cases drawn at random, none of them an interstitial, by over 0.01 eV. That was Ni in TiN, by 0.06, which can leave its site in several directions. A metal's expansion is an estimate, corrected by the finer mesh's stress and a guessed stiffness, and can differ by 0.05 Å from its relaxed structure's.", "segregation_energy_on_the_lowest_site_found_in_the_fault's_own_layers_eV": {"r2SCAN": -0.202, "PBEsol": -0.191, "RPBE": -0.171}, "agreement": "The methods agree on the sign. They span 0.031, or 16% of their mean size.", "sites": [{"height_ang": -0.54, "segregation_energy_eV": {"r2SCAN": 0.174}, "r2SCAN": {"neighbours_ang": "3 Pt at 1.934, 1 Pt at 1.947, 1 Pt at 2.922, 3 Pt at 3.206, 6 Pt at 3.322", "bader_charge_e": -0.73, "segregation_on_the_coarser_mesh_eV": 0.196}}, {"height_ang": -1.69, "segregation_energy_eV": {"r2SCAN": -0.202, "PBEsol": -0.191, "RPBE": -0.171}, "r2SCAN": {"neighbours_ang": "3 Pt at 1.927, 1 Pt at 1.932, 3 Pt at 3.245, 6 Pt at 3.278, 3 Pt at 3.323", "bader_charge_e": -0.73, "segregation_on_the_coarser_mesh_eV": -0.185}}, {"height_ang": -2.87, "segregation_energy_eV": {"r2SCAN": -0.073}, "r2SCAN": {"neighbours_ang": "4 Pt at 1.923, 3 Pt at 3.247, 6 Pt at 3.276, 3 Pt at 3.318", "bader_charge_e": -0.73, "segregation_on_the_coarser_mesh_eV": -0.06}}, {"height_ang": -3.99, "segregation_energy_eV": {"r2SCAN": -0.005}, "r2SCAN": {"neighbours_ang": "4 Pt at 1.923, 3 Pt at 3.245, 6 Pt at 3.271, 3 Pt at 3.309", "bader_charge_e": -0.73, "segregation_on_the_coarser_mesh_eV": -0.001}}, {"height_ang": -6.26, "role": "the reference", "stands_at_eV": 0.0, "r2SCAN": {"neighbours_ang": "4 Pt at 1.923, 3 Pt at 3.244, 6 Pt at 3.275, 3 Pt at 3.307", "bader_charge_e": -0.73}}], "relaxation_volume_at_the_reference_from_the_cell's_pressure_r2SCAN_ang3": 11.0, "clean_fault_r2SCAN": {"energy_mJ_per_m2": 163, "expansion_along_the_normal_ang": 0.04, "volume_for_each_site_ang3": 15.34}, "perfect_crystal_r2SCAN": {"space_group": "Fm-3m (225)", "unstrained_cell_to_which_the_indices_refer": {"a_ang": 3.942, "b_ang": 3.942, "c_ang": 3.942, "alpha": 90.0, "beta": 90.0, "gamma": 90.0}, "bulk_modulus_at_fixed_shape_and_sites_GPa": 271}, "structures_r2SCAN": {"about": "The atoms are those nearest the guest, in Å from it, with z along the fault's normal.", "cell_ang": [[8.361, -4.827, 0.0], [0.0, 9.655, 0.0], [0.0, 0.0, 36.49]], "at_a_height_of_-1.69_ang": ["N 0.000 0.000 0.000", "Pt -1.564 -0.903 -0.672", "Pt 0.000 1.806 -0.672", "Pt 1.564 -0.903 -0.672", "Pt 0.000 0.000 1.932", "Pt 2.759 1.593 -0.620", "Pt 0.000 -3.186 -0.620", "Pt -2.759 1.593 -0.620", "Pt 1.402 2.420 1.710", "Pt 2.797 0.005 1.710", "Pt -1.394 -2.424 1.710", "Pt 1.394 -2.424 1.710", "Pt -2.797 0.005 1.710", "Pt -1.402 2.420 1.710", "Pt 1.385 0.799 -2.913", "Pt 0.000 -1.599 -2.913", "Pt -1.385 0.799 -2.913", "Pt -1.394 4.094 -0.626", "Pt 2.849 -3.254 -0.626", "Pt -1.417 -0.818 4.078", "Pt 0.000 1.637 4.078", "Pt 1.417 -0.818 4.078", "Pt -2.842 -1.641 -2.942", "Pt 2.842 -1.641 -2.942", "Pt 0.000 3.281 -2.942", "Pt -4.176 -2.411 1.696", "Pt 0.000 4.822 1.696", "Pt 4.176 -2.411 1.696", "Pt 2.753 3.209 -2.907", "Pt 4.156 0.780 -2.907"], "at_the_reference": ["N 0.000 0.000 0.000", "Pt 1.565 0.904 -0.657", "Pt 0.000 -1.808 -0.657", "Pt -1.565 0.904 -0.657", "Pt 0.000 0.000 1.925", "Pt -2.762 -1.595 -0.592", "Pt 2.762 -1.595 -0.592", "Pt 0.000 3.189 -0.592", "Pt 1.400 2.417 1.710", "Pt 2.793 0.004 1.710", "Pt -1.393 -2.421 1.710", "Pt 1.393 -2.421 1.710", "Pt -2.793 0.004 1.710", "Pt -1.400 2.417 1.710", "Pt -1.387 -0.801 -2.893", "Pt 0.000 1.601 -2.893", "Pt 1.387 -0.801 -2.893", "Pt 1.395 -4.092 -0.599", "Pt -2.846 3.254 -0.599", "Pt -1.417 -0.818 4.058", "Pt 0.000 1.636 4.058", "Pt 1.417 -0.818 4.058", "Pt 2.843 1.642 -2.921", "Pt 0.000 -3.283 -2.921", "Pt -2.843 1.642 -2.921", "Pt -4.172 -2.409 1.697", "Pt 0.000 4.818 1.697", "Pt 4.172 -2.409 1.697", "Pt 2.781 1.606 3.982", "Pt 0.000 -3.211 3.982"]}, "run_times": ["r²SCAN relaxation of the perfect crystal, in the DFT code (1 atoms): 16 s on 8 vCPUs (AMD EPYC).", "r²SCAN relaxation of a fault, with single points of it and of the perfect crystal, in the DFT code, in which at least one calculation stopped for want of memory (16 atoms): 1,510 s on 16 vCPUs (Intel Xeon).", "a search of a guest's sites and forms on the learned potential PET-MAD (192 atoms): 47 s on 16 vCPUs (AMD EPYC).", "r²SCAN runs of the wide cell without a guest, in the DFT code (192 atoms): 261 s on 16 vCPUs (Intel Xeon Platinum 8259CL).", "r²SCAN runs of the wide cell without a guest, in the DFT code (192 atoms): 38 s on one H100.", "r²SCAN relaxation and single point of a guest at one site, in the DFT code, 4 runs (193 atoms): 2,584 to 5,264 s each on 32 vCPUs (AMD EPYC, Intel Xeon).", "r²SCAN relaxation and single point of a guest at one site, in the DFT code (193 atoms): 101 s on one H100.", "PBEsol search for the perfect crystal's volume, in the DFT code (1 atoms): 5 s on 8 vCPUs (AMD EPYC).", "PBEsol single points on r²SCAN's structures, in the DFT code, 2 runs (193 atoms): 1,429 to 1,526 s each on 16 vCPUs (Intel Xeon 6975P-C).", "RPBE search for the perfect crystal's volume, in the DFT code (1 atoms): 5 s on 8 vCPUs (AMD EPYC).", "RPBE single points on r²SCAN's structures, in the DFT code, 2 runs (193 atoms): 2,424 to 3,385 s each on 16 vCPUs (Intel Xeon Platinum 8259CL, Intel Xeon Platinum 8488C)."]}